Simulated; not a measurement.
{"title": "Ordered monolayers of R–NH₂ (R = dodecyl) on bare TiN(100)", "method": "Plane-wave PAW DFT in VASP 6.6.1, at 0 K with no vibrations. rev-vdW-DF2 relaxed the structures, and r²SCAN+rVV10, optB88-vdW and BEEF-vdW are single points on those. The three vdW-DFs use VASP's recommended PAW datasets at 500 eV, and r²SCAN+rVV10 harder ones at 600 eV. The single points have real-space projectors, a dipole correction and on a metal a finer mesh of k-points than the relaxations. Smearing is Gaussian, of 0.15 eV on a metal and otherwise 0.03, and energies are extrapolated to none. At each density, rigid molecules with extended chains were packed from random starts, the learned potential PET-MAD-S with D3 relaxed and varied the best of those, and DFT relaxed the lowest few. The free molecule is the lowest of up to four conformers, with its chain extended.", "known_errors": "This kind of calculation missed our marks against measured monolayers, each of which was compared at its measured density, or else at the one with the lowest energy per molecule. For 33 layers the change of work function was off by 0.5 to 0.6 eV (69 to 87%, by the functional), mostly too negative, which is about as poor as guessing one value. Only 8 of those were measured from a clean face, and there rev-vdW-DF2 was off by 0.4 eV (56%). The tilts of 22 were off by 23° (109%), mostly too large. The thicknesses of 13 were off by 18%, and the densities of 18 by 19%, both mostly too small. The energies are unchecked. A second, harder search of 55 random layers found a packing over 0.1 eV lower for 3 of them, by up to 0.3 eV (16%). It moved their changes of work function, which depend strongly on the packing, by about 0.14 eV (12%) on average, and by up to 1.6 eV. Finer k-points moved 16 layers' energies by at most 0.02 eV (0.3% on average). The layer is a perfect crystal with at most three molecules in its cell, on a flat face. So small a cell can space the heads unevenly, which overstates a layer's crowding. A real layer has disordered chains, domains and pinholes, and may rebuild the face, as thiolates do on Cu, Ag and Au by binding adatoms. The search started from the stated form of the head, with acidic protons free to move, so another form may be lower. No barrier to forming the layer, or to its falling apart, was calculated. The energies leave out the entropy that a gas loses on binding, and any solvent, so they don't by themselves say which density forms. ", "face": {"name": "bare TiN(100)", "made": "The slab was cut from the bulk crystal, with 4 atomic layers. The lowest 2 are held at the bulk's places. It keeps the lattice constants of r²SCAN+rVV10, and was relaxed again in each layer's own cell."}, "molecule": {"formula": "C₁₂H₂₇N", "smiles": "NCCCCCCCCCCCC", "R": "dodecyl"}, "equation": "R–NH₂ → RNH₂*", "notation": "* marks what is on the face, and a negative energy is downhill from the clean face and the gas. A tilt is from the face's normal, and the thickness runs from the clean face's highest atom to each molecule's highest, both other than H, and is averaged over the cell's molecules. The change of work function is that of the vacuum level over the face, against that under the slab.", "layers": [{"molecules_per_nm²": 4.48, "area_per_molecule_Å²": 22.3, "molecules_in_the_cell": 2, "k_points": "4×10", "energy_of_the_equation_per_molecule_eV": {"rev-vdW-DF2": -1.76, "r²SCAN+rVV10": -1.87, "optB88-vdW": -2.21, "BEEF-vdW": -1.32}, "energy_per_area_in_rev-vdW-DF2_eV_per_nm²": -7.9, "change_of_work_function_eV": {"r²SCAN+rVV10": -1.84}, "work_function_of_the_clean_slab_eV": {"rev-vdW-DF2": 3.19, "r²SCAN+rVV10": 2.78, "optB88-vdW": 3.19, "BEEF-vdW": 3.14}, "tilt_of_each_tail_degrees": [36, 39], "thickness_Å": 14.4, "gauche_bonds_within_the_cell's_tails": 0, "each_molecule's_bonds_to_the_face_Å": ["N–Ti 2.34", "N–Ti 2.38"], "packings_relaxed_with_the_potential": 80, "DFT's_other_packings_above_it_eV_per_molecule": [0.0, 0.04]}, {"molecules_per_nm²": 3.74, "area_per_molecule_Å²": 26.8, "molecules_in_the_cell": 1, "k_points": "7×10", "energy_of_the_equation_per_molecule_eV": {"rev-vdW-DF2": -1.73, "r²SCAN+rVV10": -1.93, "optB88-vdW": -2.2, "BEEF-vdW": -0.99}, "energy_per_area_in_rev-vdW-DF2_eV_per_nm²": -6.5, "change_of_work_function_eV": {"r²SCAN+rVV10": -1.6}, "work_function_of_the_clean_slab_eV": {"rev-vdW-DF2": 3.2, "r²SCAN+rVV10": 2.8, "optB88-vdW": 3.2, "BEEF-vdW": 3.15}, "tilt_of_each_tail_degrees": [54], "thickness_Å": 11.2, "gauche_bonds_within_the_cell's_tails": 0, "each_molecule's_bonds_to_the_face_Å": ["N–Ti 2.32"], "packings_relaxed_with_the_potential": 71, "DFT's_other_packings_above_it_eV_per_molecule": [0.0, 0.05]}, {"molecules_per_nm²": 3.2, "area_per_molecule_Å²": 31.2, "molecules_in_the_cell": 2, "k_points": "5×6", "energy_of_the_equation_per_molecule_eV": {"rev-vdW-DF2": -1.82, "r²SCAN+rVV10": -1.97, "optB88-vdW": -2.27, "BEEF-vdW": -1.31}, "energy_per_area_in_rev-vdW-DF2_eV_per_nm²": -5.8, "change_of_work_function_eV": {"r²SCAN+rVV10": -1.59}, "work_function_of_the_clean_slab_eV": {"rev-vdW-DF2": 3.18, "r²SCAN+rVV10": 2.79, "optB88-vdW": 3.19, "BEEF-vdW": 3.14}, "tilt_of_each_tail_degrees": [56, 57], "thickness_Å": 10.4, "gauche_bonds_within_the_cell's_tails": 0, "each_molecule's_bonds_to_the_face_Å": ["N–Ti 2.31", "N–Ti 2.31"], "packings_relaxed_with_the_potential": 80, "DFT's_other_packings_above_it_eV_per_molecule": [0.04, 0.06]}], "between_the_densities": {"molecules_per_nm²_with_the_lowest_energy_per_molecule": {"rev-vdW-DF2": 3.2, "r²SCAN+rVV10": 3.2, "optB88-vdW": 3.2, "BEEF-vdW": 4.48}, "one_density_is_within_0.05_eV_of_the_lowest_in_every_method": true, "energy_of_each_added_molecule_eV": {"from 3.20 to 3.74 per nm²": {"rev-vdW-DF2": -1.2, "r²SCAN+rVV10": -1.7, "optB88-vdW": -1.8, "BEEF-vdW": 0.9}, "from 3.74 to 4.48 per nm²": {"rev-vdW-DF2": -1.9, "r²SCAN+rVV10": -1.6, "optB88-vdW": -2.3, "BEEF-vdW": -3.0}}, "note": "An added molecule's energy is a small difference between two layers, which magnifies their errors several times."}, "structure_of_one_layer": {"molecules_per_nm²": 4.48, "cell_Å": [[-0.0, 10.77, 0.0], [-4.142, -0.828, 0.0], [0.0, 0.0, 42.0]], "atoms_Å": ["Ti -0.41 2.07 1.00 held", "N -2.49 1.66 1.00 held", "Ti -2.49 1.66 3.11 held", "N -0.41 2.07 3.11 held", "Ti -0.41 2.09 5.23", "N -2.48 1.66 5.23", "Ti -2.47 1.65 7.21", "N -2.90 3.72 7.40", "Ti -2.90 3.73 1.00 held", "N -0.83 4.14 1.00 held", "Ti -0.83 4.14 3.11 held", "N -2.90 3.73 3.11 held", "Ti -2.90 3.73 5.24", "N -0.83 4.15 5.24", "Ti -0.85 4.15 7.32", "N -1.24 6.22 7.41", "Ti -3.73 7.87 1.00 held", "N -1.66 8.28 1.00 held", "Ti -1.66 8.28 3.11 held", "N -3.73 7.87 3.11 held", "Ti -3.72 7.87 5.24", "N -1.65 8.28 5.24", "Ti -1.65 8.29 7.31", "N -2.07 -0.40 7.37", "Ti -2.07 -0.41 1.00 held", "N 0.00 0.00 1.00 held", "Ti 0.00 0.00 3.11 held", "N -2.07 -0.41 3.11 held", "Ti -2.06 -0.43 5.23", "N 0.00 0.00 5.23", "Ti 0.01 -0.00 7.22", "N -0.41 2.05 7.39", "Ti -1.24 6.21 1.00 held", "N -3.31 5.80 1.00 held", "Ti -3.31 5.80 3.11 held", "N -1.24 6.21 3.11 held", "Ti -1.24 6.21 5.25", "N -3.31 5.80 5.25", "Ti -3.31 5.80 7.24", "N -3.72 7.88 7.41", "N -1.61 8.35 9.65", "C -2.29 9.48 10.31", "C -2.33 9.45 11.84", "C -3.08 10.67 12.39", "C -3.30 10.61 13.90", "C -4.10 11.79 14.45", "C -4.38 11.69 15.95", "C -5.18 12.87 16.50", "C -5.51 12.75 17.99", "C -6.29 13.94 18.54", "C -6.66 13.80 20.02", "C -7.41 15.01 20.57", "C -7.80 14.86 22.04", "H -1.98 7.45 9.96", "H -0.60 8.36 9.84", "H -1.82 10.40 9.94", "H -3.33 9.50 9.92", "H -2.82 8.53 12.18", "H -1.29 9.43 12.24", "H -2.53 11.59 12.13", "H -4.06 10.74 11.88", "H -3.83 9.67 14.15", "H -2.32 10.55 14.42", "H -5.06 11.87 13.90", "H -3.55 12.74 14.24", "H -3.42 11.61 16.50", "H -4.93 10.75 16.15", "H -4.62 13.81 16.32", "H -6.13 12.97 15.93", "H -4.57 12.63 18.56", "H -6.09 11.82 18.16", "H -5.70 14.86 18.40", "H -7.22 14.08 17.95", "H -5.74 13.63 20.61", "H -7.27 12.89 20.16", "H -6.78 15.91 20.45", "H -8.31 15.18 19.96", "H -6.92 14.73 22.68", "H -8.36 15.74 22.41", "H -8.45 13.97 22.19", "N -0.52 3.84 9.66", "C -1.35 3.60 10.84", "C -2.02 4.87 11.35", "C -2.72 4.65 12.70", "C -3.33 5.90 13.31", "C -3.96 5.66 14.68", "C -4.54 6.92 15.32", "C -5.14 6.67 16.71", "C -5.72 7.93 17.35", "C -6.30 7.68 18.75", "C -6.89 8.92 19.41", "C -7.43 8.67 20.81", "C -8.04 9.91 21.46", "H -0.07 2.96 9.37", "H 0.23 4.51 9.85", "H -2.11 2.84 10.57", "H -0.76 3.17 11.67", "H -1.26 5.67 11.47", "H -2.74 5.26 10.59", "H -3.50 3.87 12.58", "H -1.98 4.22 13.41", "H -2.54 6.68 13.41", "H -4.09 6.33 12.62", "H -3.19 5.23 15.36", "H -4.75 4.89 14.59", "H -5.32 7.35 14.65", "H -3.75 7.69 15.40", "H -5.93 5.90 16.63", "H -4.36 6.25 17.37", "H -6.51 8.35 16.70", "H -4.93 8.71 17.42", "H -7.08 6.89 18.68", "H -5.51 7.26 19.40", "H -7.70 9.33 18.77", "H -6.11 9.72 19.45", "H -8.19 7.86 20.77", "H -6.62 8.28 21.45", "H -8.86 10.31 20.84", "H -8.44 9.70 22.46", "H -7.29 10.71 21.56"]}, "run_times": ["rev-vdW-DF2 relaxation of a molecule in VASP, with the learned potential PET-MAD-S choosing the steps, 2 runs (40 atoms): 335 to 375 s each on 32 vCPUs (AMD EPYC).", "single points of a molecule in VASP, in rev-vdW-DF2, optB88-vdW, BEEF-vdW (40 atoms): 439 s on 32 vCPUs (AMD EPYC).", "single points of a molecule in VASP, in r²SCAN+rVV10 (40 atoms): 391 s on 32 vCPUs (AMD EPYC).", "search over packings with the learned potential PET-MAD-S and D3, 2 runs (120 to 136 atoms): 499 to 540 s each on 32 vCPUs (AMD EPYC, Intel Xeon).", "rev-vdW-DF2 relaxation in VASP, with the learned potential PET-MAD-S choosing the steps, 11 runs (56 to 136 atoms): 1,116 to 5,415 s each on 32 vCPUs (AMD EPYC, Intel Xeon).", "rev-vdW-DF2 relaxation in VASP, with the learned potential PET-MAD-S choosing the steps, 5 runs (24 to 40 atoms): 995 to 7,498 s each on 16 vCPUs (AMD EPYC, Intel Xeon).", "single points in VASP, in rev-vdW-DF2, optB88-vdW, BEEF-vdW, 5 runs (56 to 136 atoms): 2,653 to 7,709 s each on 32 vCPUs (AMD EPYC, Intel Xeon).", "single points in VASP, in rev-vdW-DF2, optB88-vdW, BEEF-vdW, 3 runs (24 to 40 atoms): 1,987 to 7,409 s each on 16 vCPUs (AMD EPYC).", "single points in VASP, in r²SCAN+rVV10, 6 runs (24 to 136 atoms): 3,061 to 16,366 s each on 32 vCPUs (AMD EPYC).", "single points in VASP, in rev-vdW-DF2, with spin, 3 runs (64 to 136 atoms): 1,027 to 3,224 s each on 32 vCPUs (AMD EPYC).", "search over packings with the learned potential PET-MAD-S and D3 (64 atoms): 301 s on 16 vCPUs (AMD EPYC)."]}